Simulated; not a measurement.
{"property": "nucleation of a metal on a surface: a small cluster", "metal": "Pt", "atoms": 3, "substrate": "bare Ge(100), with buckled dimers (p(2×2))", "series": ["Pt clusters on bare Ge(100), with buckled dimers (p(2×2)), by the number of atoms", "Clusters of 3 atoms on bare Ge(100), with buckled dimers (p(2×2)), by the metal", "Clusters of 3 Pt atoms, by the substrate"], "slab": "The slab was cut from the bulk crystal, with 7 atomic layers and an H-capped back. The lowest 2 layers and their H are held. Its cell has 72 atoms. The p(2×2) buckling stands in for the real face's closely related c(4×2).", "method": "Plane-wave PAW DFT, with a dipole correction, a 2×2 k-mesh shifted off Γ and 0.03 eV of Gaussian smearing, from which the energies are extrapolated to none. r²SCAN+rVV10 (cutoff 570 eV) chose the structures. PBEsol (510 eV) and rev-vdW-DF2 (510 eV) relaxed those again wherever they give a value, with no wider search. All are on r²SCAN+rVV10's lattice. In the DFT code each final energy had a search for lower electronic states with collinear spins, which doesn't try every magnetic order. There is no spin–orbit, zero-point or thermal term, and no vibrations were calculated. The free atom is in each method's lowest state, which needn't be the real atom's.", "search": "The learned potentials PET-MAD-S v1.6.0 and PET-OMat-S v1.0.0 (with D3) and a third one relaxed 594 random, grown and altered starts, some of them as deep as the lone adatom, and any that split or came within 4.3 Å of its periodic image was dropped. r²SCAN+rVV10 at 450 eV on a 1×1 k-mesh shifted off Γ began to relax 17 of their low structures, and went on with 6, of which 1 had the full settings. A potential also chose some of the relaxations' steps, but every structure here ends on DFT's own forces (at most 0.06 eV/Å, or 0.08 in the other relaxed methods). The lone adatom was relaxed from a structure that another search had found.", "definitions": "On the learned potentials most of this metal's clusters break bonds of this surface, so flat and heaped ones aren't compared. The energies are of the lowest structure that was met by relaxing clusters onto the surface, and include any reaction, so the binding against free atoms is only a lower bound. A positive binding is a gain.", "known_errors": "This method missed our own marks against measurements. In r²SCAN+rVV10, dimers' binding on metals had a median error of 47% (0.09 eV; always guessing the measured median gives 34%), too strong in 6 of 14, with the right sign in 10 of 11 changes over 0.1 eV. Lone atoms' binding, nearly all on metals, had a median error of 26% (0.53 eV; always guessing the measured median gives 15%), too strong in 21 of 26, with the right sign in 48 of 62 changes over 0.1 eV. Whether the flat cluster of six is the lower gave the observed wetting in 50 of 59 pairs, and wrongly said 'wets' in 9 and 'does not wet' in 0, while guessing that metals alone are wetted gets 50. No nitride, silica or passivated face was among these. A search of twice the effort from another seed, on 5 random pairs of this sort, ended over 0.1 eV lower for 3 of 10 structures and as much higher for 1 (by at most 0.6 eV, or 4% of that one's binding against free atoms).", "doubts": ["Some of these results are doubtful; see the notes after them."], "energies_eV": {"binding per atom, against lone adatoms": {"r²SCAN+rVV10": 0.07, "PBEsol": 0.09, "rev-vdW-DF2": -0.02}, "energy per atom over the bulk metal": {"r²SCAN+rVV10": 0.11, "PBEsol": 0.05, "rev-vdW-DF2": 0.03}, "binding per atom, against free atoms": {"r²SCAN+rVV10": 6.0, "PBEsol": 6.36, "rev-vdW-DF2": 5.87}}, "agreement_on_the_sign": {"binding per atom, against lone adatoms": "too close to tell, as a value is within 0.04 eV of zero"}, "structures_in_r²SCAN+rVV10": {"surface_cell_ang": [[11.31, 0.0], [0.0, 11.31]], "lowest": {"shape": "planar", "distances_between_neighbours_ang": [2.75, 2.8], "each_atom's_nearest_in_the_slab_ang": ["Ge 2.36, Ge 2.42, Ge 2.44, Ge 2.45", "Ge 2.33, Ge 2.41, Ge 2.45, Ge 2.50", "Ge 2.43, Ge 2.44, Ge 2.45, Ge 2.52"], "heights_over_the_clean_slab's_highest_atom_but_H_ang": [-0.09, -1.05, -0.31], "slab_bonds_parted": {"Ge–Ge": 6}, "largest_move_of_a_slab_atom_but_H_ang": 3.38, "bader_charge_e": -2.23, "atoms'_Hirshfeld_moments_muB": [0.0, 0.0, 0.1], "moment_of_the_cell_muB": 1.0, "work_function_eV": 4.6, "binding_within_the_cluster_lifted_off_and_frozen_eV": 4.65, "binding_of_that_frozen_cluster_to_the_slab_eV": 13.35, "distance_to_its_periodic_image_ang": 8.7, "atoms_from_its_middle_ang": ["Pt -1.27 1.94 0.39", "Pt -0.64 -0.62 -0.56", "Pt 1.91 -1.32 0.17"], "nearest_slab_atoms_ang": ["Ge -1.09 -1.18 -2.78", "Ge -2.35 3.16 2.11", "Ge -2.76 0.50 -0.86", "Ge 0.32 -2.85 -0.86", "Ge 3.21 0.30 -1.10", "Ge 0.27 3.08 -1.13", "Ge 0.67 0.64 1.15", "Ge 3.65 -3.05 0.15", "Ge -3.44 3.98 0.14"]}}, "lone_adatom": {"binding_against_the_free_atom_eV": {"r²SCAN+rVV10": 5.93, "PBEsol": 6.27, "rev-vdW-DF2": 5.89}, "in_r²SCAN+rVV10": {"each_atom's_nearest_in_the_slab_ang": ["Ge 2.36, Ge 2.40, Ge 2.44, Ge 2.45"], "heights_over_the_clean_slab's_highest_atom_but_H_ang": [-0.24], "slab_bonds_parted": {"Ge–Ge": 2}, "largest_move_of_a_slab_atom_but_H_ang": 2.38, "bader_charge_e": -0.79, "atoms'_Hirshfeld_moments_muB": [0.0], "moment_of_the_cell_muB": 0.0, "highest_filled_and_lowest_empty_level_on_the_mesh_from_the_vacuum_eV": [-5.03, -4.67]}}, "free_atom's_unpaired_electrons": {"r²SCAN+rVV10": 2.0, "PBEsol": 2.0, "rev-vdW-DF2": 2.0, "HSE06+D3(BJ)": 2.0}, "bulk_metal_cohesive_energy_eV": {"r²SCAN+rVV10": 6.11, "PBEsol": 6.41, "rev-vdW-DF2": 5.9}, "clean_slab_in_r²SCAN+rVV10": {"band_edges_from_the_vacuum_on_a_2x2_mesh_through_Gamma_eV": [-4.95, -4.65]}, "other_runs": "Those of the lone adatom, the clean slab and the other references are in this pair's record of two atoms, and each smaller cluster's in its own.", "notes_on_the_results": {"doubts": ["Under the lowest cluster of 2, a slab atom over 4.5 Å away moved by 1.0 Å, so its energy may include a change of the surface itself.", "An atom of the lowest cluster of 2 lies 0.6 Å below the slab's highest atom but H, and so in the surface or a hollow of it.", "An atom of the lowest cluster lies 1.1 Å below the slab's highest atom but H, and so in the surface or a hollow of it.", "On the learned potentials, bonds of the slab parted under 88% of the clusters of four that were let down on it. Such structures are many, so a lower one may well have been missed, for the lone adatom too.", "The program questioned the state or energy of the free atom in PBEsol (fractionally_occupied_shell) and the free atom in rev-vdW-DF2 (fractionally_occupied_shell)."]}, "run_times": ["relaxations with a learned potential, and not DFT, 2 runs (75 atoms): 9 to 14 s each on one shared H100.", "search for a cluster's structures on the learned potential PET-MAD-S v1.6.0 (75 atoms): 681 s on 8 vCPUs (Intel Xeon).", "search for a cluster's structures on the learned potential PET-OMat-S v1.0.0 (75 atoms): 559 s on 8 vCPUs (Intel Xeon).", "r²SCAN+rVV10 points of a first look at a cluster, in the DFT code, 6 runs (75 atoms): 175 to 388 s each on 8 vCPUs (AMD EPYC 9755, Intel Xeon).", "r²SCAN+rVV10 points of a first look at a cluster (first steps chosen on PET-MAD-S v1.6.0, corrected to them), in the DFT code, 2 runs (75 atoms): 256 to 697 s each on 8 vCPUs (AMD EPYC 9755, Intel Xeon).", "r²SCAN+rVV10 points of a first look at a cluster (first steps chosen on PET-OMat-S v1.0.0, corrected to them), in the DFT code (75 atoms): 365 s on 8 vCPUs (AMD EPYC 9755).", "r²SCAN+rVV10 points that relax a cluster, in the DFT code, 3 runs (75 atoms): 36 to 41 s each on 8 vCPUs (AMD EPYC 9755, Intel Xeon).", "r²SCAN+rVV10 points that relax a cluster (first steps chosen on PET-MAD-S v1.6.0, corrected to them), in the DFT code (75 atoms): 117 s on 8 vCPUs (AMD EPYC 9755).", "r²SCAN+rVV10 points that relax a cluster, with the search for lower states, in the DFT code (75 atoms): 1,305 s on 16 vCPUs (AMD EPYC).", "search for a cluster's structures at the lone adatom's depth, on the learned potential PET-MAD-S v1.6.0, 2 runs (75 atoms): 186 to 202 s each on 16 vCPUs (AMD EPYC).", "search for a cluster's structures at the lone adatom's depth, on the learned potential PET-OMat-S v1.0.0, 2 runs (75 atoms): 135 to 217 s each on 16 vCPUs (AMD EPYC, Intel Xeon).", "r²SCAN+rVV10 points of a first look at a cluster (first steps chosen on PET-MAD-S v1.6.0, corrected to them), in the DFT code, 4 runs (75 atoms): 19 to 43 s each on one H100.", "r²SCAN+rVV10 points of a first look at a cluster (first steps chosen on PET-OMat-S v1.0.0, corrected to them), in the DFT code, 4 runs (75 atoms): 17 to 36 s each on one H100.", "r²SCAN+rVV10 points that relax a cluster (first steps chosen on PET-OMat-S v1.0.0, corrected to them), in the DFT code, 2 runs (75 atoms): 17 to 20 s each on one H100.", "PBEsol points that relax a cluster, with the search for lower states, in the DFT code (75 atoms): 566 s on 16 vCPUs (Intel Xeon).", "rev-vdW-DF2 points that relax a cluster, with the search for lower states, in the DFT code (75 atoms): 465 s on 16 vCPUs (Intel Xeon).", "r²SCAN+rVV10 single points of a cluster lifted off its slab, with the search for lower states, in the DFT code (3 atoms): 1,134 s on 8 vCPUs (AMD EPYC 9755)."]}